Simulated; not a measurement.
{"formula": "Ta3WB4", "space_group": "Pm", "property": "orbital make-up of the electronic states", "method": {"name": "r²SCAN, with Löwdin's projections of the states", "program": "our DFT code", "known_error": "In our tests on 61 crystals, our DFT code and VASP agreed within 0.05 eV on a centre and 1 point on a share nine times in ten, but another choice of orbitals often changes a share by 10 to 60% of itself, and typically moves a centre by 0.1 eV, or by 0.3 for an early metal's d and 0.7 for a metal's p."}, "notes": ["Our DFT code projects the states on free atoms' orbitals, made orthogonal by Löwdin's method, and our own script averages over energy, so counts and shares are approximate.", "A shell's centre is the mean energy of the middle 80% of its filled states, over all its element's atoms, and its marks are the means around their 10% and 90% points. Its count includes its share of the bonds, so a formally empty shell has one too.", "Energies are from the Fermi level, and states are counted down to −17 eV. A shell may have gaps between its marks, so its centre is a mean and needn't be a level. Weight in a distant band can pull a mark far out, and the centre too.", "Densities of states are of both spins, and are converged to about 5%, except beside narrow peaks and in dips. Those at the Fermi level are averaged over about 0.1 eV, so beside a steep edge they take in its tail.", "The rest of the states lies in shells that aren't named, such as most elements' outer s, or in no orbital, as between the atoms. Most metals' empty p shells aren't projected on, so their neighbours' counts and shares take in part of that weight.", "These states are calculated without spin–orbit coupling, which would split Ta 5d and W 5d."], "structure": {"cell": {"a": 4.615, "b": 3.151, "c": 6.049, "beta": 90.4}, "sites": [["Ta", "1a", 0, 0, 0], ["Ta", "1a", 0.2552, 0, 0.4972], ["Ta", "1b", 0.499, 0.5, 0.8481], ["W", "1b", 0.7551, 0.5, 0.3483], ["B", "1a", 0.485, 0, 0.1413], ["B", "1a", 0.7725, 0, 0.6366], ["B", "1b", 0.2765, 0.5, 0.2078], ["B", "1b", 0.9814, 0.5, 0.7048]], "relaxed_in": "r²SCAN", "starting_structure": "a guess, made by putting other elements into another crystal's structure, and relaxing or resizing it with learned potentials"}, "values": {"filled_shells": {"Ta 5d": {"electrons_per_atom": 4.0, "centre_eV": -3.84, "lower_mark_eV": -8.2, "upper_mark_eV": -1.2}, "W 5d": {"electrons_per_atom": 4.9, "centre_eV": -3.92, "lower_mark_eV": -7.9, "upper_mark_eV": -1.3}, "B 2p": {"electrons_per_atom": 2.5, "centre_eV": -5.32, "lower_mark_eV": -9.6, "upper_mark_eV": -2.8}}, "states_at_the_fermi_level_per_eV_per_atom": 0.25, "mean_states_per_eV_per_atom_in_ranges_from_the_fermi_level": {"−1.5 to 0 eV": 0.2, "−0.3 to 0 eV": 0.25, "0 to 0.3 eV": 0.27, "0 to 1.5 eV": 0.37}, "shares_at_the_fermi_level_percent": {"Ta 5d": 58, "W 5d": 23, "B 2p": 15, "the rest": 4}, "states_at_the_fermi_level_per_eV_per_atom_of_its_element": {"Ta 5d": 0.39, "W 5d": 0.47, "B 2p": 0.074}}, "ground_state": {"method": "r²SCAN", "program": "our DFT code", "energy_above_hull_meV_per_atom": 0, "magnetic_order": "none"}, "notes_on_the_results": {"notes": ["Within 1.5 eV of the Fermi level the density of states, per eV and atom and averaged over about 0.1 eV, is highest (0.51) at +1.45 eV. Within 1.5 eV of the Fermi level it is lowest (0.15) at −0.70 eV."]}, "run_times": {"this_property": ["Our DFT code, r²SCAN single point with density of states (8 atoms, 528 k-points, 3,234-point k-mesh for the density of states): 31 s on 16 vCPUs (AMD EPYC)."]}}